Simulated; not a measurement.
{"formula": "Al2(Se2O5)(SeO3)2", "space_group": "Pc", "property": "elastic stiffness", "method": {"name": "r²SCAN, from the stresses under strains of about 1% with the atoms relaxed, at 0 K", "program": "dft", "known_error": "In our tests of r²SCAN on semiconductors and insulators without moments, the bulk modulus was typically 6% from the measured one (167 crystals), and the shear modulus 4%, mostly too high (57)."}, "notes": ["The constants are the independent ones, in Voigt's notation, with x along a and y in the plane of a and b.", "The first three moduli are a polycrystal's, as Hill's means of Reuss's and Voigt's bounds, and they give the sound speeds and the Debye temperature. The hydrostatic bulk modulus is a single crystal's, in the limit of zero pressure. The minimum conductivity is Cahill's estimate of what vibrations alone would carry in the same solid fully disordered, at high temperature, and isn't the crystal's.", "An elastically stable crystal can still have unstable vibrations.", "The remaining notes are on the crystal's structure and ground state.", "The gap in r²SCAN is typically 20 to 30% too narrow, by our tests."], "structure": {"cell": {"a": 6.903, "b": 7.195, "c": 9.245, "beta": 99.07}, "sites": [["Al", "2a", 0, 0.2393, 0], ["Al", "2a", 0.3867, 0.254, 0.2319], ["Se", "2a", 0.0221, 0.4078, 0.7069], ["Se", "2a", 0.3152, 0.1232, 0.5393], ["Se", "2a", 0.5665, 0.3951, 0.941], ["Se", "2a", 0.8159, 0.1036, 0.2855], ["O", "2a", 0.1022, 0.2484, 0.5793], ["O", "2a", 0.1391, 0.3917, 0.1614], ["O", "2a", 0.156, 0.3643, 0.8697], ["O", "2a", 0.2409, 0.1217, 0.3598], ["O", "2a", 0.2406, 0.0998, 0.074], ["O", "2a", 0.4928, 0.3848, 0.3968], ["O", "2a", 0.5246, 0.3988, 0.1173], ["O", "2a", 0.57, 0.064, 0.261], ["O", "2a", 0.8151, 0.4325, 0.9654], ["O", "2a", 0.852, 0.1004, 0.1083], ["O", "2a", 0.8923, 0.1152, 0.8323]], "relaxed_in": "r²SCAN", "starting_structure": "a guess, made by putting other elements into another crystal's structure, and relaxing or resizing it with learned potentials"}, "values": {"bulk_modulus_GPa": 73.5, "shear_modulus_GPa": 41.6, "young_modulus_GPa": 105, "poisson_ratio": 0.26, "elastically_stable": true, "elastic_constants_GPa": {"C11": 131, "C12": 36.0, "C13": 38.2, "C22": 118, "C23": 63.5, "C33": 143, "C44": 56.2, "C55": 41.6, "C66": 33.5, "C15": 1.2, "C25": 2.8, "C35": -14.5, "C46": 2.1}, "density_g_per_cm3": 4.0, "hydrostatic_bulk_modulus_GPa": 73.0, "bulk_modulus_bounds_GPa": [73.0, 74.1], "shear_modulus_bounds_GPa": [40.0, 43.2], "universal_anisotropy_index": 0.41, "bulk_over_shear_modulus": 1.77, "young_moduli_along_x_y_z_GPa": [116, 85.1, 99.4], "linear_compressibilities_along_x_y_z_per_TPa": [5.26, 4.99, 3.45], "longitudinal_sound_speed_km_per_s": 5.68, "transverse_sound_speed_km_per_s": 3.23, "mean_sound_speed_km_per_s": 3.59, "debye_temperature_K": 450, "minimum_lattice_thermal_conductivity_W_per_m_K": 1.2}, "ground_state": {"method": "r²SCAN", "program": "dft", "energy_above_hull_meV_per_atom": 0, "magnetic_order": "none"}, "run_times": {"this_property": ["r²SCAN relaxation in a fixed cell for the elastic constants, 9 runs (34 atoms, 40 k-points): from 19 s (2 steps) to 74 s (6 steps) on 16 vCPUs (AMD EPYC), summing to 8.4 min."]}}